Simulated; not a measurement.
{"material": "F-43m InAs(110) on P4/nmm PrOI(001)", "family": "junctions of semiconductors and insulators", "design": {"substrate": "PrOI", "film": "InAs", "fit": 1}, "method": "One abrupt interface between two stoichiometric slabs in vacuum, at 0 K, with the film strained to the substrate. Indices are on the axes of each space group's standard setting. Each crystal was relaxed beforehand in r²SCAN+rVV10 in VASP. The learned potential PET-MAD ranked its faces and endings, and with D3 chose the arrangement, and but for magnetic metals and some other magnets set the film's thinning and inner displacements and each slab's far face, which DFT holds as they are. r²SCAN+rVV10 in our DFT code (PAW, 480 eV, dipole correction) relaxed up to 6 Å on each side of the interface, and the same atoms of each slab alone, for up to three pairs of endings. The values are those of the pair with the highest work of separation less the cost of its two cuts, which is the potential's less what the bare slabs gain in DFT. Band edges are those of the unstrained bulk crystals in HSE06, plus any spin–orbit shift from r²SCAN in VASP, lined up by the atoms' potentials in each slab's middle, and followed to the interface along any field there.", "check_against_measurements": {"summary": "The valence offsets were compared with published measurements on 103 pairs, whatever face was measured, and the conduction offsets on 40, many of them derived from measured gaps. They were 0.91 and 0.93 eV off (root mean square). Half of the valence offsets were within 0.38 eV, but 19 missed by over 1 eV, and the worst by 3.9 eV. Sorted afterwards, those with a face that is said to be made neutral by a partly filled plane, or with a warning of a field, did no better than predicting no change, and those with a gap of over 6 eV were about 1.2 eV off. The work and the dipole are unchecked. About a fifth of the library was added after this comparison: most of its magnets, ordered alloys and semimetals, every crystal of over 24 atoms, and those with Pr, Nd or a noble gas.", "properties": {"valence offset": {"bar": "missed, with a mean error in a change of 0.92 eV, against a bar of 0.35 and 1.76 for predicting no change", "least_change_taken_as_resolved": "0.95 eV"}, "conduction offset": {"bar": "missed, with a mean error in a change of 0.70 eV, against a bar of 0.35 and 1.42 for predicting no change", "least_change_taken_as_resolved": "0.95 eV"}}}, "known_limit": "Our DFT code often warns that a k-mesh, which is shifted off Γ, lacks the crystal's symmetry. For 107 bulk crystals with that warning, the HSE06 gaps were within 0.1 eV of VASP's. Its effect on the slabs is untested.", "warnings": ["The 4f electrons of Pr are held in the core, as for a trivalent atom, by pslibrary's PAW files with an added f projector that was set by agreement with VASP.", "In real PrOI, 4f levels can lie inside this gap, which may then be narrower by over 1 eV, with a higher valence edge, and neither code has them.", "Nothing tests how far the two crystals would react in time, or whether this interface could be grown. Other faces, endings or oxygen contents can give very different values."], "caution": "Some of these results are doubtful; see the notes after them.", "substrate": {"formula": "PrOI", "space_group": "P4/nmm", "lattice_lengths_A": [4.105, 4.105, 9.232], "face": "(001)", "cells_in_the_ending": 1, "outer_planes_before_relaxing": "I, Pr at 1.9 Å", "on_the_relaxed_bare_face": "each element's outermost atom lies at a depth of 0.0 Å for I, 1.9 Å for Pr and 3.1 Å for O", "hse06_gap_eV": 4.32, "r2scan_rvv10_gap_without_spin_orbit_coupling_eV": 4.03, "spin_orbit_coupling_included": true, "bare_ionisation_energy_eV": 6.77, "bare_electron_affinity_eV": 2.45}, "film": {"formula": "InAs", "space_group": "F-43m", "lattice_lengths_A": [6.088, 6.088, 6.088], "face": "(110)", "cells_in_the_ending": 1, "outer_planes_before_relaxing": "InAs, InAs at 2.2 Å", "on_the_relaxed_bare_face": "each element's outermost atom lies at a depth of 0.0 Å for As and 0.8 Å for In", "note": "The lattice lengths are the unstrained crystal's, and the bare levels the strained film's.", "hse06_gap_eV": 0.29, "r2scan_rvv10_gap_without_spin_orbit_coupling_eV": 0.12, "spin_orbit_coupling_included": true, "bare_ionisation_energy_eV": 5.09, "bare_electron_affinity_eV": 4.8}, "fit": "2 cells of InAs(110) on 3 of PrOI(001), with [1-10] along [100], in 50.5 Å² and 80 atoms; the film is strained by +1.1% and −4.7% in the plane and +0.9% along its normal", "values": {"valence_offset_eV": 1.92, "conduction_offset_eV": -2.11, "work_of_separation_J_per_m2": 0.22, "shortest_distance_across_A": 3.76, "interface_dipole_eV": 0.24, "alignment": "straddling (type I), with the lower conduction edge in InAs and the higher valence edge in InAs"}, "standard_errors": {}, "definitions": {"valence_offset_eV": "The film's valence edge less the substrate's.", "conduction_offset_eV": "The film's conduction edge less the substrate's.", "work_of_separation_J_per_m2": "The energy to part the interface into two relaxed slabs, with the film still strained.", "shortest_distance_across_A": "The shortest distance between an atom of the substrate and one of the film.", "interface_dipole_eV": "How far joining raises the film's levels against the substrate's, from where a common vacuum level puts them."}, "search": ["the learned potential PET-MAD, with D3's dispersion, relaxed 32 placings, and has a work of separation of 0.21 J/m² for this one", "PrOI ends, before relaxing and in one cell of its face, in I, Pr at 1.9 Å", "InAs ends, before relaxing and in one cell of its face, in InAs, InAs at 2.2 Å", "the potential has no spin, and was given La in place of Pr"], "other_endings": [], "bonding": "shortest distance across 3.76 Å (In–I, the film's atom first); contacts within 1.17 times their covalent radii and 0.7 Å of both atoms' shortest: none", "structure": {"cell_A": [[4.105, 0.0, 0.0], [0.0, 12.314, 0.0], [0.0, 0.0, 53.76]], "symbols": "I Pr O O Pr I I Pr O O Pr I I Pr O O Pr I I Pr O O Pr I I Pr O O Pr I I Pr O O Pr I In As In As In As In As In As In As In As In As In As In As In As In As In As In As In As In As In As In As In As In As In As In As", "substrate_atoms": 36, "positions_from_the_learned_potential_A": [[2.05, 12.31, 6.53], [0.0, 2.05, 8.47], [0.0, 12.31, 9.67], [2.06, 2.05, 9.67], [2.05, 0.0, 10.89], [0.0, 2.05, 12.77], [2.05, 0.0, 15.89], [0.0, 2.05, 17.77], [0.0, 0.01, 18.99], [2.06, 2.06, 19.0], [2.05, 12.31, 20.2], [4.1, 2.03, 22.2], [2.05, 4.1, 6.53], [0.0, 6.15, 8.47], [0.0, 4.1, 9.67], [2.06, 6.15, 9.67], [2.05, 4.1, 10.89], [0.0, 6.16, 12.77], [2.05, 4.1, 15.89], [0.0, 6.16, 17.77], [0.0, 4.1, 19.02], [2.06, 6.14, 18.99], [2.06, 4.1, 20.21], [4.1, 6.23, 22.08], [2.05, 8.21, 6.53], [0.0, 10.26, 8.47], [0.0, 8.21, 9.67], [2.06, 10.26, 9.67], [2.05, 8.21, 10.89], [0.0, 10.26, 12.77], [2.05, 8.21, 15.89], [0.0, 10.26, 17.77], [0.0, 8.2, 18.95], [2.05, 10.27, 18.96], [2.05, 8.22, 20.16], [4.1, 10.23, 22.01], [4.08, 0.03, 46.46], [2.03, 10.98, 47.23], [2.03, 9.73, 44.89], [4.09, 8.12, 44.75], [4.09, 0.46, 42.59], [2.03, 11.16, 42.65], [2.03, 9.72, 40.46], [4.08, 8.12, 40.45], [4.08, 6.64, 38.28], [2.03, 11.2, 38.28], [2.03, 9.72, 36.11], [4.08, 8.12, 36.11], [4.08, 0.48, 33.94], [2.03, 11.2, 33.94], [2.03, 9.72, 31.77], [4.08, 8.12, 31.77], [4.09, 0.44, 29.65], [2.03, 11.15, 29.57], [2.04, 9.74, 27.31], [4.09, 8.12, 27.4], [4.09, 0.12, 25.76], [2.04, 11.07, 25.02], [4.08, 6.18, 46.46], [2.03, 4.83, 47.23], [2.03, 3.57, 44.89], [4.09, 1.97, 44.75], [4.09, 6.61, 42.59], [2.03, 5.0, 42.65], [2.03, 3.56, 40.46], [4.08, 1.96, 40.45], [4.08, 0.48, 38.28], [2.03, 5.04, 38.28], [2.03, 3.56, 36.11], [4.08, 1.96, 36.11], [4.08, 6.64, 33.94], [2.03, 5.04, 33.94], [2.03, 3.56, 31.77], [4.08, 1.96, 31.77], [4.09, 6.65, 29.6], [2.03, 5.04, 29.59], [2.04, 3.58, 27.39], [4.09, 1.99, 27.53], [4.09, 6.16, 25.7], [2.04, 4.75, 25.03]], "relaxed_positions_A": [[2.05, 12.31, 6.53], [0.0, 2.05, 8.47], [0.0, 12.31, 9.67], [2.06, 2.05, 9.67], [2.05, 0.0, 10.89], [0.0, 2.05, 12.77], [2.05, 0.0, 15.89], [0.0, 2.05, 17.77], [-0.0, 0.01, 18.95], [2.05, 2.06, 18.96], [2.05, 12.31, 20.14], [4.1, 2.03, 22.09], [2.05, 4.1, 6.53], [0.0, 6.15, 8.47], [0.0, 4.1, 9.67], [2.06, 6.15, 9.67], [2.05, 4.1, 10.89], [0.0, 6.16, 12.77], [2.05, 4.1, 15.89], [0.0, 6.16, 17.77], [-0.0, 4.1, 18.97], [2.05, 6.15, 18.95], [2.05, 4.1, 20.15], [4.1, 6.21, 21.99], [2.05, 8.21, 6.53], [0.0, 10.26, 8.47], [0.0, 8.21, 9.67], [2.06, 10.26, 9.67], [2.05, 8.21, 10.89], [0.0, 10.26, 12.77], [2.05, 8.21, 15.89], [0.0, 10.26, 17.77], [-0.0, 8.21, 18.93], [2.05, 10.27, 18.93], [2.05, 8.22, 20.11], [4.1, 10.23, 21.95], [4.09, 0.03, 46.49], [2.04, 10.99, 47.26], [2.04, 9.73, 44.92], [4.09, 8.13, 44.78], [4.1, 0.46, 42.62], [2.04, 11.17, 42.68], [2.04, 9.72, 40.48], [4.09, 8.12, 40.48], [4.09, 6.64, 38.31], [2.04, 11.2, 38.31], [2.04, 9.72, 36.14], [4.09, 8.12, 36.14], [4.09, 0.49, 33.97], [2.04, 11.2, 33.97], [2.04, 9.72, 31.8], [4.09, 8.12, 31.8], [4.09, 0.44, 29.67], [2.04, 11.15, 29.59], [2.04, 9.74, 27.33], [4.09, 8.13, 27.45], [4.09, 0.1, 25.78], [2.04, 11.06, 25.04], [4.09, 6.19, 46.49], [2.04, 4.83, 47.26], [2.04, 3.57, 44.92], [4.09, 1.97, 44.78], [4.1, 6.62, 42.62], [2.04, 5.01, 42.68], [2.04, 3.57, 40.48], [4.09, 1.97, 40.48], [4.09, 0.49, 38.31], [2.04, 5.04, 38.31], [2.04, 3.57, 36.14], [4.09, 1.97, 36.14], [4.09, 6.64, 33.97], [2.04, 5.04, 33.97], [2.04, 3.57, 31.8], [4.09, 1.97, 31.8], [4.09, 6.64, 29.64], [2.04, 5.03, 29.61], [2.04, 3.58, 27.39], [4.09, 1.99, 27.54], [4.09, 6.16, 25.75], [2.04, 4.77, 25.04]], "largest_force_eV_per_A": 0.009}, "notes_on_the_results": {"warnings": ["r²SCAN all but closes InAs's gap, so its edges are less sure."]}, "run_times": ["structure search with the learned potential PET-MAD and D3 (80 atoms): 117 s on 16 vCPUs (AMD EPYC).", "r²SCAN+rVV10 potentials and edges of a bulk crystal in our DFT code, 2 runs (2 to 6 atoms): 4 to 8 s each on 16 vCPUs (AMD EPYC, Intel Xeon).", "HSE06 band edges of a bulk crystal in our DFT code (6 atoms): 26 s on 16 vCPUs (AMD EPYC).", "HSE06 band edges of a bulk crystal in our DFT code (2 atoms): 6 s on 16 vCPUs (AMD EPYC).", "r²SCAN+rVV10 relaxation of a slab in our DFT code, 3 runs (36 to 80 atoms): 33 to 232 s each on 16 vCPUs (Intel Xeon).", "r²SCAN+rVV10 single point of a slab in our DFT code, 3 runs (36 to 80 atoms): 27 to 324 s each on 16 vCPUs (Intel Xeon)."]}